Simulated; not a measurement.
{"formula": "Ra2LaNbO6", "space_group": "C2/m", "property": "band gap", "method": {"name": "HSE06, without phonons or spin–orbit coupling, but for the values that name the coupling", "program": "dft"}, "notes": ["HSE06's band edges were sought on its k-mesh, at points where the ground state's bands lie at or near their edges, and where its own levels pointed to a narrower gap. So a place that symmetry doesn't fix is usually taken from those bands, and is only rough.", "The change that spin–orbit coupling makes to the gap is from HSE06 made self-consistent with it.", "Coordinates of k are in the reciprocal axes of the conventional cell.", "The remaining notes are on the crystal's structure and ground state.", "Nearly all the compounds of Ra from which the hull is built are copies of like elements' compounds, so a missing competing phase is likelier than usual."], "structure": {"cell": {"a": 10.702, "b": 6.176, "c": 6.214, "beta": 125.32}, "sites": [["Ra", "4i", 0.2492, 0, 0.7475], ["La", "2a", 0, 0, 0], ["Nb", "2d", 0, 0.5, 0.5], ["O", "4i", 0.2723, 0, 0.2298], ["O", "8j", 0.0223, 0.2707, 0.2955]], "relaxed_in": "r²SCAN", "starting_structure": "a guess, made by putting other elements into another crystal's structure, with its cell estimated from like compounds, by learned potentials and a fit to DFT's volumes"}, "values": {"band_gap_eV": 4.47, "gap_type": "indirect", "valence_top_at": "near k = (0.62, 0.37, −0.57)", "conduction_bottom_at": "zone-boundary point k = (1, 0, 0)", "least_direct_gap_eV": 4.52, "least_direct_gap_at": "zone-boundary point k = (1, 0, 0)", "band_gap_with_spin_orbit_eV": 4.46, "least_direct_gap_with_spin_orbit_eV": 4.52}, "ground_state": {"method": "r²SCAN", "program": "dft", "energy_above_hull_meV_per_atom": 0, "band_gap_eV": 3.51, "band_gap_with_spin_orbit_eV": 3.51, "magnetic_order": "none"}, "notes_on_the_results": {"on_the_method": {"known_error": "In our tests on 35 oxides of early transition metals to which it gave over 4 eV, HSE06's gap was always wider than the measured one, mostly an edge of absorption, by 1.0 eV on average."}}, "run_times": {"this_property": ["HSE06 single point with band energies, 2 runs (10 atoms, 3×3×3 k-mesh): 12 s (bands at 2 k-points) and 14 s (bands at 10 k-points) on 16 vCPUs (Intel Xeon).", "HSE06+SOC single point with band energies (10 atoms, 3×3×3 k-mesh, bands at 2 k-points): 7.4 min on 32 vCPUs (Intel Xeon).", "Together these used 4.1 vCPU-hours."]}}